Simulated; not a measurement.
{"formula": "Zr6BAs2", "space_group": "P-62m", "property": "Bader charges", "method": {"name": "r²SCAN, with Bader's analysis of the density", "program": "our DFT code", "known_error": "In our tests on over 100 crystals, our DFT code's and VASP's mean charges of an element differed by 0.01 e in the median, and by about 0.3 e at most, in perchlorates, where our DFT code's match a calculation with all the electrons."}, "notes": ["A Bader charge is not an oxidation state: in a salt it's usually smaller, and in an alloy it also counts how the atoms share the space.", "Our own script averages the atoms' charges, and gives any maximum of the density on a bond between two like atoms of a non-metal or metalloid to those atoms.", "Electrons between the atoms, as in an electride, count as an atom's unless the density has a maximum there."], "values": {"mean_charges_e": {"Zr": 0.95, "B": -1.98, "As": -1.88}, "mean_basin_volumes_Å3": {"Zr": 17.1, "B": 16.7, "As": 24.7}}, "structure": {"cell": {"a": 7.291, "c": 3.671}, "sites": [["Zr", "3f", 0.4053, 0, 0], ["Zr", "3g", 0.7611, 0, 0.5], ["B", "1a", 0, 0, 0], ["As", "2d", "1/3", "2/3", 0.5]], "relaxed_in": "r²SCAN", "starting_structure": "a guess, made by putting other elements into a known structure and scaling its cell"}, "ground_state": {"method": "r²SCAN", "program": "our DFT code", "energy_above_hull_meV_per_atom": 15, "magnetic_order": "none"}, "run_times": {"this_property": ["Our DFT code, r²SCAN single point with Bader charges (9 atoms, 686 k-points): 45 s on 4 vCPUs (Intel Xeon)."]}}